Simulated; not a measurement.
{"series": "The 180° wall on (100), with the tetragonal pattern kept and the polar layers in register, moving so that each oxygen stays within its own tetrahedron of cations, with Al in place of a cation paired with a vacancy of O, with a charge of +1, at (0, 0, 0) and (0.25, −0.25, −0.25) of the non-polar parent's cell, in a supercell of 192 sites", "what_changes": "the crystal", "about": "These values are gathered from the members' own records, and the series may have further members that aren't given here. A pair of members is compared in the methods that have both. The methods disagree on it if two put it in opposite orders, each by more than any stated margin, and it's otherwise too close to tell if one is within that margin. Signs are counted likewise. A percentage is null where the mean size is within the margin. Agreement between methods doesn't show that they're right.", "quantities": [{"quantity": "the defect's binding energy to the wall, in eV", "methods_and_checks": ["Plane-wave PAW DFT at 0 K in the DFT code. The structures are r²SCAN+rVV10's, and the other methods are single points on those, scaled to their own lattices. No measured binding energy was found. In cells of 1.5 to 2.25 times the area, those of 54 cases in wurtzites changed on average by 7% of their mean size (one more took another form), three in PbTiO₃ by 27% and nine in HfO₂ by 23%."], "members": [{"member": "HfO₂", "note": "At 2 of its places the flat wall was no minimum, and all or part of it moved with no barrier. A free wall's step shifts one domain by 0.7 Å against the other. The fixed cell hinders that, which favours places midway through a step. The clean barrier in this cell is 12% below that of the same wall in its narrowest cell, for equal areas. At its lowest place the wall is partway through a step. Holding it there costs more for a larger area, so the binding depends on the defects' spacing.", "r²SCAN+rVV10": 0.357, "r²SCAN": 0.273, "PBEsol": 0.302, "LDA": 0.385, "HSE06": 0.218}, {"member": "Hf₀.₅Zr₀.₅O₂ (ordered, in planes that alternate along c)", "note": "At 2 of its places the flat wall was no minimum, and all or part of it moved with no barrier. A free wall's step shifts one domain by 0.6 Å against the other. The fixed cell hinders that, which favours places midway through a step. The clean barrier in this cell is 11% below that of the same wall in its narrowest cell, for equal areas. At its lowest place the wall is partway through a step. Holding it there costs more for a larger area, so the binding depends on the defects' spacing.", "r²SCAN+rVV10": 0.47, "r²SCAN": 0.392, "PBEsol": 0.401, "LDA": 0.474, "HSE06": 0.326}], "agreement": {"margin": 0.02, "all methods": {"on_each_member's_sign": {"agree": 2, "disagree": 0}, "on_each_pair's_order": {"agree": 1, "disagree": 0}}, "r²SCAN against r²SCAN+rVV10": {"on_each_member's_sign": {"agree": 2, "disagree": 0}, "on_each_pair's_order": {"agree": 1, "disagree": 0}, "mean_difference": -0.081, "mean_absolute_difference_as_percent_of_the_mean_size": 19.6, "mean_absolute_difference_in_changes_between_members_as_percent_of_their_mean_size": 5.3}, "PBEsol against r²SCAN+rVV10": {"on_each_member's_sign": {"agree": 2, "disagree": 0}, "on_each_pair's_order": {"agree": 1, "disagree": 0}, "mean_difference": -0.062, "mean_absolute_difference_as_percent_of_the_mean_size": 15.0, "mean_absolute_difference_in_changes_between_members_as_percent_of_their_mean_size": 12.4}, "LDA against r²SCAN+rVV10": {"on_each_member's_sign": {"agree": 2, "disagree": 0}, "on_each_pair's_order": {"agree": 1, "disagree": 0}, "mean_difference": 0.016, "mean_absolute_difference_as_percent_of_the_mean_size": 3.9, "mean_absolute_difference_in_changes_between_members_as_percent_of_their_mean_size": 21.2}, "HSE06 against r²SCAN+rVV10": {"on_each_member's_sign": {"agree": 2, "disagree": 0}, "on_each_pair's_order": {"agree": 1, "disagree": 0}, "mean_difference": -0.141, "mean_absolute_difference_as_percent_of_the_mean_size": 34.2, "mean_absolute_difference_in_changes_between_members_as_percent_of_their_mean_size": 4.4}}}]}